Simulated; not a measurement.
{"reaction": "RhCl3 + PH3 → RhH(PH2)Cl3", "what": "Oxidative addition in the gas: the metal inserts into the P–H bond of PH3.", "about": "One reaction of two uncharged molecules in the gas. The first is a precursor for atomic layer or chemical vapour deposition, a fragment of one or the product of its earlier exchanges, and the other a co-reactant, etchant, by-product or radical that it may meet. Such reactions run where doses overlap, and are only analogues of those on a surface. The reaction was listed by rule, so the same pair may react faster in another way, and its molecules may never have been made. Each is taken as a monomer, though some, such as BH3 and many of Al's, dimerise. Formulas show which atoms are joined, and no multiple bonds.", "method": {"program": "PySCF 2.15.1, in Gaussian basis sets with density fitting. Elements beyond Kr have scalar-relativistic core potentials, and lighter ones no relativity.", "search": "The learned potential OrbMol-v2 searched each molecule's shapes, conformers and spins. It sought the path from random guesses with the bonds half made, and by drawing the free molecules together, and followed each saddle down on both sides. Isomers of one complex are taken to interconvert freely.", "structures": "The lowest few forms of each molecule and the lowest path's saddles were relaxed in ωB97X-D3(BJ), in def2-TZVP with def2-SVP on C and H. So were that path's intermediates, and the reactants' complex and the deepest one where the potential binds them by over 34 kJ/mol, in one whole spin. That functional also gave the harmonic vibrations (by finite differences), the dipoles, the Mayer bond orders and the Hirshfeld charges, whose free atoms are spherical, spin-restricted Hartree–Fock ones.", "energies": "Single points on those structures in def2-TZVPD, with no counterpoise correction. ωB97M-V is the main method, and each molecule has the spin that is lowest in it. Open shells are unrestricted, and so is a singlet saddle, pair's complex or molecule with a partly filled d shell, where ωB97X-D3(BJ) finds that lower. Those states were tested for stability only in that functional, from which the others start. The d⁰ molecules of Cr, Ru and Os were tested too, unless a doubt says otherwise, but are taken as open shells only where all four functionals prefer that by 8 kJ/mol or more, since exact exchange favours it. Other singlet molecules are restricted and untested. r²SCAN has no exact exchange, and usually puts barriers too low. Spin–orbit coupling is left out, but for the levels of free O, OH and halogen atoms, which are from separate first-order PBE0 runs in our DFT code.", "CCSD(T)": "On restricted Hartree–Fock orbitals with a frozen core, in def2-TZVPP, plus MP2's change on going to def2-QZVPP. It isn't extrapolated to a complete basis. Transition metals' outer s and p shells, and the d shells of Ga to Br and In to I, are correlated in these valence bases with no counterpoise correction, which overbinds their saddles and complexes (by up to 26 kJ/mol, or 39%, in a few tests in MP2).", "thermal_terms": "Ideal gases at 1 bar, of rigid rotors with unscaled harmonic vibrations, each in one conformer. The entropy of modes under about 100 cm⁻¹ is damped by Grimme's formula. All the methods share these terms.", "rates": "Transition-state theory from the free reactants over each saddle, with Eckart's tunnelling. That is in series with their meeting, as hard spheres 5 Å across, and with the products' parting, by detailed balance with such a meeting (or for a single product, with its falling apart at kT/h). They're forward rates, in the limit of high pressure, with any complex in a steady state. An error of 10 kJ/mol changes one eightfold at 300 °C. The shared entropies' error can be tenfold too, and isn't in the spread."}, "known_errors": ["Against measurements on small molecules, ωB97M-V missed three of our five marks. Its reaction enthalpies are off by 7 kJ/mol on average (8%) in 27 cases with no transition metal, which passed, and by 20 (24%) in 14 with one, which missed. Its 16 rates of abstraction are off threefold on average, which passed. Its 12 other rates are off twentyfold, and their changes between like cases by 106%, which missed. The worst are its only two of transition metals: Ti(NMe2)4 with NH3 is ten million times too slow, for no known reason, and Fe(CO)4 with H2, which changes spin, 20,000 times too fast. Its 20 activation energies are off by 7 kJ/mol (42%), which missed. In that order CCSD(T), which lacks that Ti case, is off by 6%, 16%, elevenfold, eightfold and 21%. Four more cases have no calculated rate. Nearly all the rates are of silanes and germanes, and none is of Mo, W, Ru, Rh or Ir, nor of an exchange between centres, a silylation, an addition to an oxo or a transfer of O.", "In 47 random cases with a rate, most of them small, a separate search from other random starts gave one over ten times higher in 1 (2%), by 300,000 times, and over ten times lower in 2.", "DFT refines only the potential's lowest saddle for a stage, unless that fails. "], "molecules": {"RhCl3": {"spin": "singlet", "other_spins_over_it_kJ_mol": {"triplet": {"ωB97M-V": 8.6, "PW6B95-D3(BJ)": -3.1, "PBE0-D3(BJ)": -10.5, "r²SCAN-D4": -22.6}, "quintet": {"ωB97M-V": 30.4, "PW6B95-D3(BJ)": 22.2, "PBE0-D3(BJ)": 11.1, "r²SCAN-D4": -10.9}}, "charges_e": ["Rh +0.47"], "dipole_D": 2.44, "symmetry_number": 3}, "PH3": {"spin": "singlet", "reacting_bonds": ["P–H 1.42 Å, order 0.98"], "charges_e": ["P +0.02"], "dipole_D": 0.72, "symmetry_number": 3}, "RhH(PH2)Cl3": {"spin": "singlet", "other_spins_over_it_kJ_mol": {"triplet": {"ωB97M-V": 17.1, "PW6B95-D3(BJ)": 2.2, "PBE0-D3(BJ)": -8.0, "r²SCAN-D4": -26.3}}, "reacting_bonds": ["Rh–P 2.28 Å, order 0.87", "Rh–H 1.56 Å, order 0.54"], "charges_e": ["Rh +0.44"], "dipole_D": 4.19, "symmetry_number": 1}}, "the_parted_bond_in_the_product": "P–H 1.71 Å, order 0.39", "reaction_enthalpy_at_298_K_kJ_mol": {"ωB97M-V": -25.5, "PW6B95-D3(BJ)": -29.4, "PBE0-D3(BJ)": -42.5, "r²SCAN-D4": -55.4, "CCSD(T)": -42.2, "range": "29.9 kJ/mol, 77% of their mean size", "signs": "agree"}, "of_which_zero_point_kJ_mol": 5.5, "reaction_entropy_at_298_K_J_mol_K": -145.4, "ωB97M-V_reaction_free_energy_at_1_bar_kJ_mol": {"100 °C": 29.0, "200 °C": 43.7, "300 °C": 58.2, "400 °C": 72.5}, "paths": [{"whole_spin": "singlet", "tries": 240, "path": "The lowest found. A lower one may exist.", "stages": [{"saddle_between": "the reactants' complex and the product, by descents in DFT", "imaginary_mode_cm-1": "270i", "enthalpy_over_the_free_reactants_at_298_K_kJ_mol": {"ωB97M-V": -14.6, "PW6B95-D3(BJ)": -28.4, "PBE0-D3(BJ)": -43.2, "r²SCAN-D4": -60.5, "range": "45.9 kJ/mol, 125% of their mean size", "signs": "agree"}, "of_which_zero_point_kJ_mol": 2.9, "entropy_at_298_K_J_mol_K": -147.5, "parting": ["P–H 1.55 Å, order 0.62"], "forming": ["Rh–P 2.34 Å, order 0.69", "Rh–H 1.73 Å, order 0.34"], "charge_on_the_first_reactants_atoms_e": -0.23, "spin_on_them": 0.08, "structure_Å": "Rh 0.00 0.00 0.00; Cl 0.09 0.95 1.99; Cl -0.14 -2.09 0.87; Cl 0.51 1.75 -1.32; P -1.58 -0.66 -1.59; H -2.32 0.36 -2.22; H -2.63 -1.48 -1.11; H -1.70 0.17 -0.27"}], "lowest_complexes_found": [{"what": "the reactants' complex", "enthalpy_over_the_free_reactants_at_298_K_kJ_mol": {"ωB97M-V": -183.1, "PW6B95-D3(BJ)": -179.3, "PBE0-D3(BJ)": -191.8, "r²SCAN-D4": -188.9, "range": "12.5 kJ/mol, 7% of their mean size", "signs": "agree"}, "entropy_at_298_K_J_mol_K": -151.4, "parting": ["P–H 1.41 Å, order 0.93"], "forming": ["Rh–P 2.14 Å, order 1.13", "Rh–H 2.98 Å, order 0.02"], "charge_on_the_first_reactants_atoms_e": -0.39}]}], "rates": {"°C": [100, 200, 300, 400], "log10_rate_constant_cm3_per_molecule_and_s": {"ωB97M-V": [-12.1, -12.3, -12.4, -12.5], "PW6B95-D3(BJ)": [-10.4, -11.0, -11.4, -11.6], "PBE0-D3(BJ)": [-9.4, -9.7, -10.2, -10.5], "r²SCAN-D4": [-9.4, -9.4, -9.4, -9.6], "range": [2.7, 2.9, 3.0, 2.9]}, "ωB97M-V_log10_chance_per_collision": [-2.7, -3.0, -3.1, -3.2], "ωB97M-V_limited_at_300_°C_by": "a saddle", "ωB97M-V_tunnelling_factor_at_the_highest_saddle": [1.0, 1.0, 1.0, 1.0]}, "doubts": ["A single product has to lose its energy in collisions, so at a reactor's low pressure the rate can be far lower, or the product may fall apart in another way.", "Some of these results are doubtful; see the notes after them."], "notes_on_the_results": {"doubts": ["RhCl3 is lower as a triplet in PW6B95-D3(BJ) (3 kJ/mol) and PBE0-D3(BJ) (10 kJ/mol) and r²SCAN-D4 (23 kJ/mol), but every method's values are for the singlet.", "RhCl3 is lower as a quintet in r²SCAN-D4 (11 kJ/mol), but every method's values are for the singlet.", "RhH(PH2)Cl3 is lower as a triplet in PBE0-D3(BJ) (8 kJ/mol) and r²SCAN-D4 (26 kJ/mol), but every method's values are for the singlet.", "In ωB97X-D3(BJ) RhH(PH2)Cl3 has a singlet form at least 211 kJ/mol lower, in which a new Cl–P bond has formed and a ligand has left the Rh, so it may not last.", "The singlet saddle mixes spins (⟨S²⟩ is 0.73 in ωB97M-V, for 0), so one determinant describes it poorly, and nothing was projected out.", "DFT didn't confirm the potential's lowest saddle for a stage of the singlet path, so the one given is from its next, which was up to 39 kJ/mol higher.", "Its highest saddle lies below the free reactants in electronic energy, where transition-state theory overstates the rate. No barrier was sought on the way into the complex before it.", "At 100 °C and 1 bar a complex's free energy in ωB97M-V is 126 kJ/mol under both the free reactants' and the products'. So once collisions have cooled it the pair can be held there, and the products may come far more slowly than this rate, which counts only free reactants.", "In the product the parted bond is only 0.29 Å longer than it was, so some of it remains, as a bridge or as in a σ complex."]}, "run_times": ["search over shapes, conformers and spins, with the learned potential OrbMol-v2, 3 runs (4 to 8 atoms): 14 to 91 s each on 4 vCPUs (AMD EPYC, Intel Xeon).", "ωB97X-D3(BJ) relaxations and vibrations, and single points in four functionals, in PySCF, 2 runs (4 to 8 atoms): 2,170 to 10,747 s each on 16 vCPUs (AMD EPYC, Intel Xeon).", "ωB97X-D3(BJ) relaxations and vibrations, and single points in four functionals, in PySCF (4 atoms): 21 s on 4 vCPUs (AMD EPYC).", "search for a reaction's path, with the learned potential OrbMol-v2, 2 runs (8 atoms): 174 to 340 s each on 16 vCPUs (AMD EPYC).", "ωB97X-D3(BJ) saddle search and vibrations, and single points in four functionals, in PySCF (8 atoms): 9,126 s on 8 vCPUs (AMD EPYC).", "ωB97X-D3(BJ) relaxation of a complex, its vibrations, and single points in four functionals, in PySCF (8 atoms): 665 s on 8 vCPUs (AMD EPYC).", "CCSD(T) in a triple-zeta basis, and MP2 in that and a quadruple-zeta one, in PySCF (4 atoms): 411 s on 8 vCPUs (AMD EPYC).", "CCSD(T) in a triple-zeta basis, and MP2 in that and a quadruple-zeta one, in PySCF (4 atoms): 7 s on 4 vCPUs (AMD EPYC).", "CCSD(T) in a triple-zeta basis, and MP2 in that and a quadruple-zeta one, in PySCF (8 atoms): 1,198 s on 16 vCPUs (Intel Xeon)."]}